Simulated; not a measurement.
{"material": "Fd-3m PrMg₂(100) on Fm-3m KF(100)", "family": "metals on semiconductors and insulators", "design": {"substrate": "KF", "film": "PrMg2", "fit": 1}, "method": "One abrupt interface between two stoichiometric slabs in vacuum, at 0 K, with the film strained to the substrate. Indices are on the axes of each space group's standard setting. Each crystal was relaxed beforehand in r²SCAN+rVV10 in VASP. The learned potential PET-MAD ranked its faces and endings, and with D3 chose the arrangement, and but for magnetic metals and some other magnets set the film's thinning and inner displacements and each slab's far face, which DFT holds as they are. r²SCAN+rVV10 in our DFT code (PAW, 480 eV, dipole correction) relaxed up to 6 Å on each side of the interface, and the same atoms of each slab alone, for up to three pairs of endings. The values are those of the pair with the highest work of separation less the cost of its two cuts, which is the potential's less what the bare slabs gain in DFT. Band edges are those of the unstrained bulk crystals in HSE06, plus any spin–orbit shift from r²SCAN in VASP, lined up by the atoms' potentials in each slab's middle, and followed to the interface along any field there.", "check_against_measurements": {"summary": "The barriers were compared with published measurements on 249 pairs, whatever face was measured and with a pair's two barriers related by its measured gap, and were 0.45 eV off for electrons and 0.53 for holes (root mean square), with the largest misses on wide gaps. Their differences between two substrates under one metal beat predicting none, though for electrons only narrowly without the gaps of over 5 eV, but those between two metals on one substrate didn't: they were 0.44 eV off against 0.38, though 70% of those measured at 0.2 eV or more had the right sign. The works were compared with those of 62 pairs, mostly from liquid drops on ceramics or glass and then raised by 28% (the median by which the solid metals' calculated surface energies exceed their liquids' measured surface tensions), and were 0.76 J/m² too high on average, most of all on nitrides, SiC and diamond, and their differences were worse than predicting none (1.04 against 0.54 J/m²). The dipole is unchecked. Where two metals' barriers were calculated to differ by 0.65 eV or more, the measured difference was typically a third of that, so a ranking of metals is the calculation's, and may not hold in real contacts. The 25 electron barriers that were calculated at 0.6 eV or less, with 1.5 eV or more for holes, were 0.5 eV too low on average. About a fifth of the library was added after this comparison: most of its magnets, ordered alloys and semimetals, every crystal of over 24 atoms, and those with Pr, Nd or a noble gas. Eleven electron barriers with those metals, seven of them Cr's, were then 0.77 eV off, or 0.43 without Cr on BN, which was 2.2 eV too low. Three more were stopped unfinished.", "properties": {"electron barrier": {"bar": "missed, with an error in a change of substrate of 0.63 eV, against a bar of 0.40 and 1.31 for predicting no change", "least_change_taken_as_resolved": "0.65 eV"}, "hole barrier": {"bar": "missed, with an error in a change of substrate of 0.80 eV, against a bar of 0.40 and 1.71 for predicting no change", "least_change_taken_as_resolved": "0.8 eV"}}, "failed": {"a barrier's change between two metals on one substrate": "an error of 0.44 eV, against a bar of 0.40 and 0.38 for predicting no change", "work of separation": "an error in a change of 1.04 J/m², against a bar of 0.45 and 0.54 for predicting no change"}}, "known_limit": "Against measurements of liquid metals on crystals with a gap, this method's works of separation did worse than predicting no change. They are those of ideal, clean faces, and can be many times the measured ones, above all on diamond, SiC and nitrides. Our DFT code often warns that a k-mesh, which is shifted off Γ, lacks the crystal's symmetry. For 107 bulk crystals with that warning, the HSE06 gaps were within 0.1 eV of VASP's. Its effect on the slabs is untested.", "warnings": ["The 4f electrons of Pr are held in the core, as for a trivalent atom, by pslibrary's PAW files with an added f projector that was set by agreement with VASP.", "Nothing tests how far the two crystals would react in time, or whether this interface could be grown. Other faces, endings or oxygen contents can give very different values."], "caution": "Some of these results are doubtful; see the notes after them.", "substrate": {"formula": "KF", "space_group": "Fm-3m", "lattice_lengths_A": [5.277, 5.277, 5.277], "face": "(100)", "cells_in_the_ending": 1, "outer_planes_before_relaxing": "KF, KF at 2.6 Å", "on_the_relaxed_bare_face": "each element's outermost atom lies at a depth of 0.0 Å for K and 0.0 Å for F", "hse06_gap_eV": 8.4, "r2scan_rvv10_gap_without_spin_orbit_coupling_eV": 6.93, "spin_orbit_coupling_included": false, "bare_ionisation_energy_eV": 7.67, "bare_electron_affinity_eV": -0.73}, "film": {"formula": "PrMg2", "space_group": "Fd-3m", "lattice_lengths_A": [8.689, 8.689, 8.689], "face": "(100)", "cells_in_the_ending": 1, "outer_planes_before_relaxing": "Mg, Pr at 1.1 Å, Mg₂ at 2.2 Å (the cut goes through a plane of Mg₂, and leaves it partly filled, with Mg)", "on_the_relaxed_bare_face": "each element's outermost atom lies at a depth of 0.0 Å for Mg and 1.2 Å for Pr", "note": "The lattice lengths are the unstrained crystal's, and the bare levels the strained film's.", "bare_work_function_eV": 3.35}, "fit": "2 cells of PrMg₂(100) on 5 of KF(100), with [010] along [01-3], in 69.6 Å² and 106 atoms; the film is strained by −4.0% and −4.0% in the plane and +2.7% along its normal", "values": {"electron_barrier_eV": 1.26, "hole_barrier_eV": 7.14, "work_of_separation_J_per_m2": 0.59, "shortest_distance_across_A": 2.01, "interface_dipole_eV": 2.82}, "standard_errors": {"work_of_separation_J_per_m2": 0.05, "electron_barrier_eV": 0.15, "hole_barrier_eV": 0.15, "interface_dipole_eV": 0.02, "shortest_distance_across_A": 0.26}, "definitions": {"electron_barrier_eV": "The substrate's conduction edge less the Fermi level.", "hole_barrier_eV": "The Fermi level less the substrate's valence edge.", "work_of_separation_J_per_m2": "The energy to part the interface into two relaxed slabs, with the film still strained.", "shortest_distance_across_A": "The shortest distance between an atom of the substrate and one of the film.", "interface_dipole_eV": "How far joining raises the film's levels against the substrate's, from where a common vacuum level puts them.", "standard_errors": "Rough allowances for tied endings, a field in a slab, charge in r²SCAN's bands or a semimetal's gap on the k-mesh. They aren't statistical, and leave out the method's own error."}, "search": ["the learned potential PET-MAD, with D3's dispersion, relaxed 30 placings of 3 pairs of endings, and has a work of separation of 0.74 J/m² for this one", "KF ends, before relaxing and in one cell of its face, in KF, KF at 2.6 Å", "PrMg₂ ends, before relaxing and in one cell of its face, in Mg, Pr at 1.1 Å, Mg₂ at 2.2 Å (the cut goes through a plane of Mg₂, and leaves it partly filled, with Mg)", "the potential has no spin, and was given La in place of Pr"], "other_endings": ["in the same DFT with PrMg₂ ending in Pr, Mg₂ at 1.1 Å, Pr at 2.2 Å, which ranks 0.01 J/m² behind: electron barrier 0.96 eV, hole barrier 7.44 eV, dipole +2.87 eV and work of separation 0.49 J/m², with a bare work function of 3.10 eV for PrMg₂ and Pr–F nearest across (its joined cell's furthest atom, of F, moved 0.55 Å)", "in the same DFT with PrMg₂ ending in Mg₂, Pr at 1.1 Å, Mg₂ at 2.2 Å, which ranks 0.22 J/m² behind: electron barrier 1.11 eV, hole barrier 7.29 eV, dipole +3.30 eV and work of separation 0.34 J/m², with a bare work function of 3.68 eV for PrMg₂ and Mg–F nearest across (its joined cell's furthest atom, of F, moved 0.87 Å)", "another pair of endings ties with the first, in this ranking or in the potential's alone, so its values could have come first"], "bonding": "shortest distance across 2.01 Å (Mg–F, the film's atom first); contacts within 1.17 times their covalent radii and 0.7 Å of both atoms' shortest: Mg–F 2.9 per nm² at 2.01–2.02 Å, Pr–F 1.4 per nm² at 2.48 Å, Pr–K 1.4 per nm² at 3.70 Å", "structure": {"cell_A": [[3.731, 7.462, 0.0], [-7.462, 3.731, 0.0], [0.0, 0.0, 44.8]], "symbols": "K F K F K F K F K F K F K F K F K F K F K F K F K F K F K F K F K F K F K F K F K F K F K F K F K F K F K F K F K F K F K F K F K F K F K F Mg Pr Mg Mg Pr Mg Mg Pr Mg Mg Pr Mg Mg Pr Mg Mg Pr Mg Mg Pr Mg Mg Pr Mg Mg Pr Mg Mg Pr Mg Mg Pr Mg Mg Pr Mg", "substrate_atoms": 70, "positions_from_the_learned_potential_A": [[-3.73, 3.73, 6.87], [-1.87, 5.6, 6.89], [-1.86, 5.6, 9.52], [-3.73, 3.74, 9.5], [-3.73, 3.73, 12.16], [-1.87, 5.6, 12.16], [-1.87, 5.6, 14.8], [-3.73, 3.73, 14.8], [-3.73, 3.73, 17.44], [-1.87, 5.6, 17.44], [-1.86, 5.59, 20.05], [-3.73, 3.75, 20.19], [-3.84, 3.6, 22.75], [-1.99, 5.53, 23.06], [-3.73, 7.46, 6.87], [-1.87, 9.33, 6.89], [-1.86, 9.34, 9.52], [-3.73, 7.47, 9.5], [-3.73, 7.46, 12.16], [-1.87, 9.33, 12.16], [-1.87, 9.33, 14.8], [-3.73, 7.46, 14.8], [-3.73, 7.46, 17.44], [-1.87, 9.33, 17.44], [-1.9, 9.31, 19.98], [-3.76, 7.4, 20.24], [-3.77, 7.64, 22.88], [-1.85, 9.26, 22.51], [-3.73, 11.19, 6.87], [-5.6, 5.6, 6.89], [-5.59, 5.6, 9.52], [-7.46, 3.74, 9.5], [0.0, 0.0, 12.16], [-5.6, 5.6, 12.16], [-5.6, 5.6, 14.8], [0.0, 0.0, 14.8], [0.0, 0.0, 17.44], [-5.6, 5.6, 17.44], [-5.6, 5.6, 20.0], [0.02, 0.05, 20.2], [-3.69, 11.02, 22.81], [-5.58, 5.54, 23.45], [0.0, 3.73, 6.87], [1.87, 5.6, 6.89], [1.87, 5.6, 9.52], [0.0, 3.74, 9.5], [-0.0, 3.73, 12.16], [1.87, 5.6, 12.16], [1.87, 5.6, 14.8], [-0.0, 3.73, 14.8], [-0.0, 3.73, 17.44], [1.87, 5.6, 17.44], [1.9, 5.61, 20.0], [0.0, 3.72, 20.22], [0.19, 3.88, 22.8], [1.83, 5.71, 22.56], [0.0, 7.46, 6.87], [-1.87, 1.86, 6.89], [-1.86, 1.87, 9.52], [0.0, 7.47, 9.5], [-0.0, 7.46, 12.16], [-1.87, 1.87, 12.16], [-1.87, 1.87, 14.8], [-0.0, 7.46, 14.8], [-0.0, 7.46, 17.44], [-1.87, 1.87, 17.44], [-1.86, 1.87, 20.05], [-0.0, 7.47, 20.13], [-0.03, 7.49, 22.67], [-1.7, 1.96, 22.99], [-5.79, 6.56, 37.93], [-0.71, 0.66, 36.89], [-4.94, 8.63, 35.9], [-0.26, 3.97, 35.9], [-5.41, 5.4, 34.83], [-4.0, 10.5, 33.67], [-1.2, 2.1, 33.69], [1.13, 4.45, 32.51], [-6.79, 4.91, 31.45], [-4.0, 5.84, 31.44], [-1.68, 3.51, 30.34], [-5.88, 6.75, 29.17], [-4.99, 3.97, 29.17], [-0.8, 0.68, 27.9], [-4.86, 8.53, 26.92], [-0.29, 3.98, 26.93], [-5.57, 5.37, 25.87], [-1.49, 1.98, 24.92], [-0.19, 8.42, 37.93], [-2.58, 6.26, 36.89], [-3.07, 3.04, 35.9], [-2.13, 9.57, 35.9], [0.19, 7.27, 34.83], [-2.13, 4.9, 33.67], [-3.06, 7.7, 33.69], [-4.46, 2.58, 32.51], [-1.2, 6.77, 31.45], [1.6, 7.71, 31.44], [-3.53, 9.1, 30.37], [-0.27, 8.68, 29.26], [0.7, 5.81, 29.29], [-2.55, 6.33, 28.12], [-3.16, 3.18, 26.97], [-2.13, 9.48, 26.76], [0.39, 7.21, 26.41], [-2.13, 5.48, 25.02]], "relaxed_positions_A": [[-3.73, 3.73, 6.87], [-1.87, 5.6, 6.89], [-1.86, 5.6, 9.52], [-3.73, 3.74, 9.5], [-3.73, 3.73, 12.16], [-1.87, 5.6, 12.16], [-1.87, 5.6, 14.8], [-3.73, 3.73, 14.8], [-3.73, 3.73, 17.44], [-1.87, 5.6, 17.44], [-1.86, 5.6, 20.16], [-3.72, 3.73, 20.11], [-3.84, 3.56, 22.77], [-1.98, 5.51, 22.97], [-3.73, 7.46, 6.87], [-1.87, 9.33, 6.89], [-1.86, 9.34, 9.52], [-3.73, 7.47, 9.5], [-3.73, 7.46, 12.16], [-1.87, 9.33, 12.16], [-1.87, 9.33, 14.8], [-3.73, 7.46, 14.8], [-3.73, 7.46, 17.44], [-1.87, 9.33, 17.44], [-1.9, 9.3, 19.99], [-3.75, 7.4, 20.12], [-3.76, 7.64, 22.99], [-1.85, 9.23, 22.44], [-3.73, 11.19, 6.87], [-5.6, 5.6, 6.89], [-5.59, 5.6, 9.52], [-7.46, 3.74, 9.5], [0.0, 0.0, 12.16], [-5.6, 5.6, 12.16], [-5.6, 5.6, 14.8], [0.0, 0.0, 14.8], [0.0, 0.0, 17.44], [-5.6, 5.6, 17.44], [-5.59, 5.59, 20.11], [0.03, 0.05, 20.1], [-3.67, 10.99, 22.87], [-5.56, 5.53, 23.34], [0.0, 3.73, 6.87], [1.87, 5.6, 6.89], [1.87, 5.6, 9.52], [0.0, 3.74, 9.5], [0.0, 3.73, 12.16], [1.87, 5.6, 12.16], [1.87, 5.6, 14.8], [0.0, 3.73, 14.8], [0.0, 3.73, 17.44], [1.87, 5.6, 17.44], [1.91, 5.61, 20.0], [0.01, 3.72, 20.12], [0.21, 3.85, 22.79], [1.87, 5.68, 22.45], [0.0, 7.46, 6.87], [-1.87, 1.86, 6.89], [-1.86, 1.87, 9.52], [0.0, 7.47, 9.5], [0.0, 7.46, 12.16], [-1.87, 1.87, 12.16], [-1.87, 1.87, 14.8], [0.0, 7.46, 14.8], [0.0, 7.46, 17.44], [-1.87, 1.87, 17.44], [-1.85, 1.86, 20.14], [0.01, 7.46, 20.07], [-0.01, 7.46, 22.72], [-1.68, 1.92, 22.92], [-5.83, 6.59, 37.99], [-0.75, 0.7, 36.95], [-4.98, 8.67, 35.96], [-0.3, 4.01, 35.96], [-5.45, 5.44, 34.89], [-4.03, 10.53, 33.73], [-1.23, 2.14, 33.75], [1.1, 4.48, 32.56], [-6.83, 4.95, 31.51], [-4.03, 5.88, 31.5], [-1.71, 3.55, 30.38], [-5.89, 6.81, 29.19], [-5.02, 4.01, 29.2], [-0.78, 0.73, 27.99], [-4.92, 8.61, 26.89], [-0.3, 3.98, 26.91], [-5.53, 5.43, 25.82], [-1.5, 1.95, 24.92], [-0.23, 8.46, 37.99], [-2.62, 6.3, 36.95], [-3.11, 3.07, 35.96], [-2.17, 9.6, 35.96], [0.15, 7.3, 34.89], [-2.17, 4.94, 33.73], [-3.1, 7.73, 33.75], [-4.5, 2.62, 32.56], [-1.23, 6.81, 31.51], [1.56, 7.74, 31.5], [-3.58, 9.15, 30.5], [-0.32, 8.7, 29.28], [0.66, 5.86, 29.31], [-2.62, 6.37, 28.08], [-3.19, 3.19, 26.95], [-2.19, 9.59, 26.8], [0.24, 7.25, 26.4], [-2.11, 5.42, 24.98]], "largest_force_eV_per_A": 0.072}, "notes_on_the_results": {"warnings": ["The joined cell has rearranged, moving an atom of Mg in PrMg₂ by 2.5 Å, and another search could end elsewhere.", "Alone, the slab of PrMg₂ has rearranged, moving an atom of Mg by 2.0 Å. Its bare levels are that slab's, and the work is measured against it."]}, "run_times": ["structure search with the learned potential PET-MAD and D3 (106 atoms): 168 s on 16 vCPUs (AMD EPYC).", "r²SCAN+rVV10 potentials and edges of a bulk crystal in our DFT code (2 atoms): 5 s on 16 vCPUs (AMD EPYC).", "HSE06 band edges of a bulk crystal in our DFT code (2 atoms): 5 s on 16 vCPUs (AMD EPYC).", "r²SCAN+rVV10 relaxation of a slab in our DFT code, 3 runs (106 atoms): 903 to 1,982 s each on 16 vCPUs (AMD EPYC, Intel Xeon).", "r²SCAN+rVV10 single point of a slab in our DFT code, 7 runs (36 to 106 atoms): 41 to 262 s each on 16 vCPUs (AMD EPYC).", "r²SCAN+rVV10 relaxation of a slab in our DFT code, 4 runs (36 to 70 atoms): 31 to 157 s each on 16 vCPUs (AMD EPYC, Intel Xeon)."]}